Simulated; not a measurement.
{"material": "Pm-3m SrTl(111) on Fm-3m ZrO₂(111)", "family": "metals on semiconductors and insulators", "design": {"substrate": "ZrO2 Fm-3m", "film": "SrTl", "fit": 1}, "method": "One abrupt interface between two stoichiometric slabs in vacuum, at 0 K, with the film strained to the substrate. Indices are on the axes of each space group's standard setting. Each crystal was relaxed beforehand in r²SCAN+rVV10 in VASP. The learned potential PET-MAD ranked its faces and endings, and with D3 chose the arrangement, and but for magnetic metals and some other magnets set the film's thinning and inner displacements and each slab's far face, which DFT holds as they are. r²SCAN+rVV10 in our DFT code (PAW, 480 eV, dipole correction) relaxed up to 6 Å on each side of the interface, and the same atoms of each slab alone, for up to three pairs of endings. The values are those of the pair with the highest work of separation less the cost of its two cuts, which is the potential's less what the bare slabs gain in DFT. Band edges are those of the unstrained bulk crystals in HSE06, plus any spin–orbit shift from r²SCAN in VASP, lined up by the atoms' potentials in each slab's middle, and followed to the interface along any field there.", "check_against_measurements": {"summary": "The barriers were compared with published measurements on 249 pairs, whatever face was measured and with a pair's two barriers related by its measured gap, and were 0.45 eV off for electrons and 0.53 for holes (root mean square), with the largest misses on wide gaps. Their differences between two substrates under one metal beat predicting none, though for electrons only narrowly without the gaps of over 5 eV, but those between two metals on one substrate didn't: they were 0.44 eV off against 0.38, though 70% of those measured at 0.2 eV or more had the right sign. The works were compared with those of 62 pairs, mostly from liquid drops on ceramics or glass and then raised by 28% (the median by which the solid metals' calculated surface energies exceed their liquids' measured surface tensions), and were 0.76 J/m² too high on average, most of all on nitrides, SiC and diamond, and their differences were worse than predicting none (1.04 against 0.54 J/m²). The dipole is unchecked. Where two metals' barriers were calculated to differ by 0.65 eV or more, the measured difference was typically a third of that, so a ranking of metals is the calculation's, and may not hold in real contacts. The 25 electron barriers that were calculated at 0.6 eV or less, with 1.5 eV or more for holes, were 0.5 eV too low on average. About a fifth of the library was added after this comparison: most of its magnets, ordered alloys and semimetals, every crystal of over 24 atoms, and those with Pr, Nd or a noble gas. Eleven electron barriers with those metals, seven of them Cr's, were then 0.77 eV off, or 0.43 without Cr on BN, which was 2.2 eV too low. Three more were stopped unfinished.", "properties": {"electron barrier": {"bar": "missed, with an error in a change of substrate of 0.63 eV, against a bar of 0.40 and 1.31 for predicting no change", "least_change_taken_as_resolved": "0.65 eV"}, "hole barrier": {"bar": "missed, with an error in a change of substrate of 0.80 eV, against a bar of 0.40 and 1.71 for predicting no change", "least_change_taken_as_resolved": "0.8 eV"}}, "failed": {"a barrier's change between two metals on one substrate": "an error of 0.44 eV, against a bar of 0.40 and 0.38 for predicting no change", "work of separation": "an error in a change of 1.04 J/m², against a bar of 0.45 and 0.54 for predicting no change"}}, "known_limit": "Against measurements of liquid metals on crystals with a gap, this method's works of separation did worse than predicting no change. They are those of ideal, clean faces, and can be many times the measured ones, above all on diamond, SiC and nitrides. Our DFT code often warns that a k-mesh, which is shifted off Γ, lacks the crystal's symmetry. For 107 bulk crystals with that warning, the HSE06 gaps were within 0.1 eV of VASP's. Its effect on the slabs is untested.", "warnings": ["Nothing tests how far the two crystals would react in time, or whether this interface could be grown. Other faces, endings or oxygen contents can give very different values."], "caution": "Some of these results are doubtful; see the notes after them.", "substrate": {"formula": "ZrO2", "space_group": "Fm-3m", "lattice_lengths_A": [5.081, 5.081, 5.081], "face": "(111)", "cells_in_the_ending": 1, "outer_planes_before_relaxing": "O, Zr at 0.7 Å, O at 1.5 Å, O at 2.9 Å", "on_the_relaxed_bare_face": "each element's outermost atom lies at a depth of 0.0 Å for O and 0.8 Å for Zr", "hse06_gap_eV": 5.0, "r2scan_rvv10_gap_without_spin_orbit_coupling_eV": 3.89, "spin_orbit_coupling_included": true, "bare_ionisation_energy_eV": 7.88, "bare_electron_affinity_eV": 2.89}, "film": {"formula": "SrTl", "space_group": "Pm-3m", "lattice_lengths_A": [4.033, 4.033, 4.033], "face": "(111)", "cells_in_the_ending": 1, "outer_planes_before_relaxing": "Tl, Sr at 1.2 Å, Tl at 2.3 Å", "on_the_relaxed_bare_face": "each element's outermost atom lies at a depth of 0.0 Å for Tl and 0.7 Å for Sr", "note": "The lattice lengths are the unstrained crystal's, and the bare levels the strained film's.", "bare_work_function_eV": 3.3}, "fit": "3 cells of SrTl(111) on 7 of ZrO₂(111), with [1-21] along [2-31], in 78.2 Å² and 177 atoms; the film is strained by −3.8% and −3.8% in the plane and +2.1% along its normal", "values": {"electron_barrier_eV": 0.57, "hole_barrier_eV": 4.42, "work_of_separation_J_per_m2": 0.76, "shortest_distance_across_A": 2.48, "interface_dipole_eV": -0.16}, "standard_errors": {}, "definitions": {"electron_barrier_eV": "The substrate's conduction edge less the Fermi level.", "hole_barrier_eV": "The Fermi level less the substrate's valence edge.", "work_of_separation_J_per_m2": "The energy to part the interface into two relaxed slabs, with the film still strained.", "shortest_distance_across_A": "The shortest distance between an atom of the substrate and one of the film.", "interface_dipole_eV": "How far joining raises the film's levels against the substrate's, from where a common vacuum level puts them."}, "search": ["the learned potential PET-MAD, with D3's dispersion, relaxed 32 placings of 2 pairs of endings, and has a work of separation of 1.02 J/m² for this one", "ZrO₂ ends, before relaxing and in one cell of its face, in O, Zr at 0.7 Å, O at 1.5 Å, O at 2.9 Å", "SrTl ends, before relaxing and in one cell of its face, in Tl, Sr at 1.2 Å, Tl at 2.3 Å"], "other_endings": ["in the same DFT with SrTl ending in Sr, Tl at 1.2 Å, Sr at 2.3 Å, which ranks 0.13 J/m² behind: electron barrier 0.24 eV, hole barrier 4.76 eV, dipole −0.75 eV and work of separation 0.63 J/m², with a bare work function of 2.37 eV for SrTl and Sr–O nearest across (its joined cell's furthest atom, of O, moved 0.71 Å; less sure, for charge in r²SCAN's own bands)"], "bonding": "shortest distance across 2.48 Å (Sr–O, the film's atom first); contacts within 1.17 times their covalent radii and 0.7 Å of both atoms' shortest: Sr–O 3.8 per nm² at 2.48 Å", "structure": {"cell_A": [[-1.796, 9.334, 0.0], [-7.185, -6.223, 0.0], [0.0, 0.0, 46.08]], "symbols": "O Zr O O Zr O O Zr O O Zr O O Zr O O Zr O O Zr O O Zr O O Zr O O Zr O O Zr O O Zr O O Zr O O Zr O O Zr O O Zr O O Zr O O Zr O O Zr O O Zr O O Zr O O Zr O O Zr O O Zr O O Zr O O Zr O O Zr O O Zr O O Zr O O Zr O O Zr O O Zr O O Zr O O Zr O O Zr O O Zr O O Zr O O Zr O O Zr O O Zr O O Zr O O Zr O O Zr O O Zr O O Zr O O Zr O O Zr O O Zr O O Zr O Sr Tl Sr Tl Sr Tl Sr Tl Sr Tl Sr Tl Sr Tl Sr Tl Sr Tl Sr Tl Sr Tl Sr Tl Sr Tl Sr Tl Sr Tl", "substrate_atoms": 147, "positions_from_the_learned_potential_A": [[-5.39, -1.04, 6.92], [-5.39, -3.12, 7.72], [-3.59, -2.08, 8.46], [-5.39, -3.11, 9.87], [-3.6, -2.08, 10.61], [-5.39, -1.04, 11.34], [-3.59, -2.07, 12.81], [-5.39, -1.04, 13.54], [-5.39, -3.11, 14.28], [-5.39, -1.04, 15.74], [-5.39, -3.11, 16.48], [-3.59, -2.07, 17.21], [-5.39, -3.11, 18.68], [-3.59, -2.07, 19.41], [-5.39, -1.04, 20.14], [-3.59, -2.07, 21.68], [-5.4, -1.03, 22.3], [-5.42, -3.15, 23.1], [-5.41, -1.06, 24.51], [-5.36, -3.12, 25.18], [-3.59, -2.08, 26.09], [-7.18, 2.07, 6.92], [-7.19, -0.01, 7.72], [-5.39, 1.04, 8.46], [-7.18, -0.0, 9.87], [-5.39, 1.03, 10.61], [-7.18, 2.07, 11.34], [-5.39, 1.04, 12.81], [-7.19, 2.07, 13.54], [-7.19, 0.0, 14.28], [-7.19, 2.07, 15.74], [-7.19, 0.0, 16.48], [-5.39, 1.04, 17.21], [-7.19, 0.0, 18.68], [-5.39, 1.04, 19.41], [-7.19, 2.07, 20.14], [-5.4, 1.03, 21.64], [-7.18, 2.07, 22.3], [-7.21, 0.0, 23.12], [-7.19, 2.07, 24.56], [-7.17, 0.03, 25.25], [-5.35, 1.02, 25.96], [-3.59, 2.07, 6.92], [-3.59, -0.01, 7.72], [-1.79, 1.04, 8.46], [-3.59, -0.0, 9.87], [-1.8, 1.03, 10.61], [-3.59, 2.07, 11.34], [-1.8, 1.04, 12.81], [-3.59, 2.07, 13.54], [-3.59, 0.0, 14.28], [-3.59, 2.07, 15.74], [-3.59, 0.0, 16.48], [-1.8, 1.04, 17.21], [-3.59, 0.0, 18.68], [-1.8, 1.04, 19.41], [-3.59, 2.07, 20.14], [-1.8, 1.03, 21.64], [-3.6, 2.08, 22.3], [-3.62, 0.05, 23.11], [-3.51, 2.14, 24.6], [-3.61, -0.02, 25.19], [-1.83, 0.91, 26.26], [-5.39, 5.19, 6.92], [-5.39, 3.1, 7.72], [-3.59, 4.15, 8.46], [-5.39, 3.11, 9.87], [-3.6, 4.15, 10.61], [-5.39, 5.18, 11.34], [-3.59, 4.15, 12.81], [-5.39, 5.19, 13.54], [-5.39, 3.11, 14.28], [-5.39, 5.19, 15.74], [-5.39, 3.11, 16.48], [-3.59, 4.15, 17.21], [-5.39, 3.11, 18.68], [-3.59, 4.15, 19.41], [-5.39, 5.19, 20.14], [-3.6, 4.16, 21.64], [-5.39, 5.17, 22.3], [-5.37, 3.08, 23.13], [-5.35, 5.19, 24.49], [-5.41, 3.13, 25.25], [-3.68, 4.26, 26.26], [-7.18, -4.15, 6.92], [-1.8, 9.33, 7.72], [-7.18, 4.15, 8.46], [-8.98, 3.11, 9.87], [-7.19, 4.15, 10.61], [-7.18, -4.15, 11.34], [-7.19, 4.15, 12.81], [-7.19, -4.15, 13.54], [-0.0, 0.0, 14.28], [-7.19, -4.15, 15.74], [-0.0, 0.0, 16.48], [-7.19, 4.15, 17.21], [-0.0, 0.0, 18.68], [-7.19, 4.15, 19.41], [-7.19, -4.15, 20.14], [-7.17, 4.14, 21.64], [-7.19, -4.15, 22.29], [-7.16, -6.2, 23.11], [-7.27, -4.12, 24.58], [-1.8, 9.31, 25.23], [-7.17, 4.19, 25.96], [-1.79, 5.19, 6.92], [-1.8, 3.1, 7.72], [-7.18, -2.08, 8.46], [-1.8, 3.11, 9.87], [-7.19, -2.08, 10.61], [-1.8, 5.18, 11.34], [-7.19, -2.07, 12.81], [-1.8, 5.19, 13.54], [-1.8, 3.11, 14.28], [-1.8, 5.19, 15.74], [-1.8, 3.11, 16.48], [-7.19, -2.07, 17.21], [-1.8, 3.11, 18.68], [-7.19, -2.07, 19.41], [-1.8, 5.19, 20.14], [-7.17, -2.07, 21.64], [-1.79, 5.19, 22.29], [-1.79, 3.12, 23.06], [-1.77, 5.1, 24.6], [-1.78, 3.12, 25.18], [-7.06, -2.09, 26.25], [-1.79, -1.04, 6.92], [-3.59, 6.21, 7.72], [-1.79, 7.26, 8.46], [-3.59, 6.22, 9.87], [-1.8, 7.26, 10.61], [-1.8, -1.04, 11.34], [-1.8, 7.26, 12.81], [-1.8, -1.04, 13.54], [-3.59, 6.22, 14.28], [-1.8, -1.04, 15.74], [-3.59, 6.22, 16.48], [-1.8, 7.26, 17.21], [-3.59, 6.22, 18.68], [-1.8, 7.26, 19.41], [-1.8, -1.04, 20.14], [-1.8, 7.28, 21.64], [-1.78, -1.03, 22.3], [-3.54, 6.22, 23.11], [-1.82, -1.0, 24.49], [-3.61, 6.26, 25.19], [-1.86, 7.26, 25.97], [-4.2, 1.02, 39.16], [-7.2, 2.05, 37.89], [-6.6, -1.06, 36.72], [-4.2, 1.01, 35.6], [-7.19, 2.05, 34.33], [-6.62, -1.09, 32.66], [-4.2, 0.98, 31.82], [-7.19, 2.04, 31.2], [-6.6, -1.94, 28.65], [-5.44, 1.37, 28.6], [-6.0, -4.17, 39.16], [-1.81, 3.09, 37.89], [-1.21, -0.02, 36.72], [-6.0, -4.17, 35.6], [-1.81, 3.09, 34.33], [-1.22, 0.01, 32.78], [-5.96, -4.19, 31.84], [-1.79, 3.1, 30.92], [-1.89, 0.4, 28.66], [-7.44, 3.85, 28.62], [-2.41, 6.2, 39.16], [-3.61, -2.1, 37.89], [-4.8, 4.13, 36.72], [-2.41, 6.2, 35.6], [-3.6, -2.1, 34.33], [-4.75, 4.11, 32.73], [-2.44, 6.25, 31.84], [-3.62, -2.1, 30.75], [-4.03, 4.53, 28.66], [-1.38, 7.06, 28.64]], "relaxed_positions_A": [[-5.39, -1.04, 6.92], [-5.39, -3.12, 7.72], [-3.59, -2.08, 8.46], [-5.39, -3.11, 9.87], [-3.6, -2.08, 10.61], [-5.39, -1.04, 11.34], [-3.59, -2.07, 12.81], [-5.39, -1.04, 13.54], [-5.39, -3.11, 14.28], [-5.39, -1.04, 15.74], [-5.39, -3.11, 16.48], [-3.59, -2.07, 17.21], [-5.39, -3.11, 18.68], [-3.59, -2.07, 19.41], [-5.39, -1.04, 20.14], [-3.59, -2.07, 21.68], [-5.41, -1.01, 22.34], [-5.44, -3.18, 23.11], [-5.44, -1.08, 24.46], [-5.37, -3.1, 25.2], [-3.59, -2.07, 26.02], [-7.18, 2.07, 6.92], [-7.19, -0.01, 7.72], [-5.39, 1.04, 8.46], [-7.18, -0.0, 9.87], [-5.39, 1.03, 10.61], [-7.18, 2.07, 11.34], [-5.39, 1.04, 12.81], [-7.19, 2.07, 13.54], [-7.19, 0.0, 14.28], [-7.19, 2.07, 15.74], [-7.19, 0.0, 16.48], [-5.39, 1.04, 17.21], [-7.19, 0.0, 18.68], [-5.39, 1.04, 19.41], [-7.19, 2.07, 20.14], [-5.4, 1.01, 21.59], [-7.19, 2.07, 22.37], [-7.23, 0.04, 23.1], [-7.19, 2.07, 24.62], [-7.15, 0.03, 25.35], [-5.31, 0.98, 25.85], [-3.59, 2.07, 6.92], [-3.59, -0.01, 7.72], [-1.79, 1.04, 8.46], [-3.59, -0.0, 9.87], [-1.8, 1.03, 10.61], [-3.59, 2.07, 11.34], [-1.8, 1.04, 12.81], [-3.59, 2.07, 13.54], [-3.59, 0.0, 14.28], [-3.59, 2.07, 15.74], [-3.59, 0.0, 16.48], [-1.8, 1.04, 17.21], [-3.59, 0.0, 18.68], [-1.8, 1.04, 19.41], [-3.59, 2.07, 20.14], [-1.8, 1.01, 21.62], [-3.61, 2.1, 22.35], [-3.64, 0.08, 23.11], [-3.5, 2.2, 24.58], [-3.59, -0.02, 25.2], [-1.9, 0.87, 26.26], [-5.39, 5.19, 6.92], [-5.39, 3.1, 7.72], [-3.59, 4.15, 8.46], [-5.39, 3.11, 9.87], [-3.6, 4.15, 10.61], [-5.39, 5.18, 11.34], [-3.59, 4.15, 12.81], [-5.39, 5.19, 13.54], [-5.39, 3.11, 14.28], [-5.39, 5.19, 15.74], [-5.39, 3.11, 16.48], [-3.59, 4.15, 17.21], [-5.39, 3.11, 18.68], [-3.59, 4.15, 19.41], [-5.39, 5.19, 20.14], [-3.62, 4.16, 21.62], [-5.4, 5.15, 22.34], [-5.4, 3.05, 23.1], [-5.33, 5.17, 24.45], [-5.42, 3.13, 25.35], [-3.69, 4.33, 26.26], [-7.18, -4.15, 6.92], [-1.8, 9.33, 7.72], [-7.18, 4.15, 8.46], [-8.98, 3.11, 9.87], [-7.19, 4.15, 10.61], [-7.18, -4.15, 11.34], [-7.19, 4.15, 12.81], [-7.19, -4.15, 13.54], [0.0, 0.0, 14.28], [-7.19, -4.15, 15.74], [0.0, 0.0, 16.48], [-7.19, 4.15, 17.21], [0.0, 0.0, 18.68], [-7.19, 4.15, 19.41], [-7.19, -4.15, 20.14], [-7.16, 4.15, 21.6], [-7.2, -4.18, 22.34], [-7.13, -6.2, 23.1], [-7.34, -4.14, 24.58], [-1.8, 9.29, 25.35], [-7.17, 4.25, 25.85], [-1.79, 5.19, 6.92], [-1.8, 3.1, 7.72], [-7.18, -2.08, 8.46], [-1.8, 3.11, 9.87], [-7.19, -2.08, 10.61], [-1.8, 5.18, 11.34], [-7.19, -2.07, 12.81], [-1.8, 5.19, 13.54], [-1.8, 3.11, 14.28], [-1.8, 5.19, 15.74], [-1.8, 3.11, 16.48], [-7.19, -2.07, 17.21], [-1.8, 3.11, 18.68], [-7.19, -2.07, 19.41], [-1.8, 5.19, 20.14], [-7.16, -2.06, 21.61], [-1.77, 5.19, 22.34], [-1.79, 3.11, 23.01], [-1.73, 5.05, 24.58], [-1.79, 3.11, 25.22], [-7.0, -2.11, 26.26], [-1.79, -1.04, 6.92], [-3.59, 6.21, 7.72], [-1.79, 7.26, 8.46], [-3.59, 6.22, 9.87], [-1.8, 7.26, 10.61], [-1.8, -1.04, 11.34], [-1.8, 7.26, 12.81], [-1.8, -1.04, 13.54], [-3.59, 6.22, 14.28], [-1.8, -1.04, 15.74], [-3.59, 6.22, 16.48], [-1.8, 7.26, 17.21], [-3.59, 6.22, 18.68], [-1.8, 7.26, 19.41], [-1.8, -1.04, 20.14], [-1.81, 7.28, 21.59], [-1.76, -1.03, 22.34], [-3.5, 6.22, 23.11], [-1.81, -0.97, 24.45], [-3.62, 6.23, 25.2], [-1.89, 7.22, 25.85], [-4.21, 1.02, 39.08], [-7.21, 2.06, 37.82], [-6.6, -1.05, 36.64], [-4.21, 1.02, 35.53], [-7.2, 2.06, 34.25], [-6.6, -1.11, 32.68], [-4.26, 1.02, 31.77], [-7.2, 2.05, 31.09], [-6.54, -1.87, 28.68], [-5.45, 1.49, 28.45], [-6.0, -4.16, 39.08], [-1.82, 3.09, 37.82], [-1.21, -0.02, 36.64], [-6.0, -4.17, 35.53], [-1.81, 3.09, 34.25], [-1.27, 0.01, 32.63], [-5.97, -4.19, 31.77], [-1.81, 3.09, 30.83], [-1.92, 0.34, 28.69], [-7.56, 3.84, 28.45], [-2.41, 6.21, 39.08], [-3.61, -2.09, 37.82], [-4.8, 4.13, 36.64], [-2.41, 6.2, 35.53], [-3.61, -2.09, 34.25], [-4.76, 4.17, 32.69], [-2.41, 6.24, 31.79], [-3.59, -2.08, 30.76], [-4.11, 4.59, 28.68], [-1.35, 7.06, 28.46]], "largest_force_eV_per_A": 0.02}, "notes_on_the_results": {"warnings": ["The joined cell has rearranged, moving an atom of Tl in SrTl by 1.4 Å, and another search could end elsewhere.", "Alone, the slab of SrTl has rearranged, moving an atom of Tl by 1.4 Å, much as in the joined cell. Its bare levels are that slab's, and the work is measured against it.", "In the joined cell, through much of the slab of SrTl, some distances between neighbours have changed by about 0.4 Å beyond any strain, so it may no longer have the structure that is named."]}, "run_times": ["structure search with the learned potential PET-MAD and D3 (177 atoms): 500 s on 16 vCPUs (AMD EPYC).", "r²SCAN+rVV10 potentials and edges of a bulk crystal in our DFT code (3 atoms): 3 s on 16 vCPUs (AMD EPYC).", "HSE06 band edges of a bulk crystal in our DFT code (3 atoms): 7 s on 16 vCPUs (Intel Xeon).", "r²SCAN+rVV10 relaxation of a slab in our DFT code, 4 runs (30 to 177 atoms): 13 to 541 s each on 16 vCPUs (AMD EPYC, Intel Xeon).", "r²SCAN+rVV10 single point of a slab in our DFT code, 2 runs (177 atoms): 165 to 252 s each on 60 vCPUs (Intel Xeon).", "r²SCAN+rVV10 single point of a slab in our DFT code, 2 runs (30 to 147 atoms): 15 to 148 s each on 16 vCPUs (AMD EPYC).", "r²SCAN+rVV10 relaxation of a slab in our DFT code (30 atoms): 97 s on 16 vCPUs (Intel Xeon).", "r²SCAN+rVV10 single point of a slab in our DFT code (30 atoms): 58 s on 16 vCPUs (AMD EPYC)."]}